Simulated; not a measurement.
{"series": "Selective deposition: Ru(tmm)(CO)₃ [tricarbonyl(trimethylenemethane)ruthenium] on a layer of butanal on each surface", "what_changes": "the surface", "about": "These values are gathered from the members' own records, and the series may have further members that aren't given here. A pair of members is compared in the methods that have both. The methods disagree on it if two put it in opposite orders, each by more than any stated margin, and it's otherwise too close to tell if one is within that margin. Signs are counted likewise. A percentage is null where the mean size is within the margin. Agreement between methods doesn't show that they're right.", "quantities": [{"quantity": "the whole precursor's adsorption energy on the full layer, in eV", "methods_and_checks": ["Plane-wave PAW DFT on slabs in the DFT code. Learned potentials proposed the structures, r²SCAN+rVV10 converged them, and any other method is a single point on those. Energies have no zero-point terms. Each member has the fastest of its searched reactions, by transition-state theory at 250 °C and 10 Pa, so the sort can change along the series. A product can fall back until its by-product leaves, or until a further step uses it up, which is assumed to take a second. An H atom that splits off an arriving molecule on a metal is assumed not to return. The layer is one packing in a small periodic cell, on an ideal slab, and a missing molecule repeats in every cell. A real layer has a range of gaps, and boundaries and dirt, and can spread aside to make room. A co-reactant can also change it, as by hydrolysing a silane's remaining ligands. So these numbers don't say whether a real film grows. No barrier in a layer has been checked against a measurement. Forty cases on layers were searched again, from another seed and with twice the effort. In r²SCAN+rVV10, 76 bound states moved by 0.06 eV on average (5% of the binding), and three were lower by 0.2 to 0.9 eV. 126 reactions' tops moved by 0.15 eV (13% of their mean distance from the gas's level): 12 were lower by 0.2 to 1.3 eV, and 14 higher by 0.2 to 1.0. So the fastest rate at 250 °C moved over a hundredfold on 17 of 75 faces. Both searches share their potentials and their rules for sites, and can miss the same path. These are calculated steps on ideal slabs, and no forecast of whether or where a film grows, even where the methods agree. A rule that we built on such steps called 22 of 50 published cases of selective deposition rightly (44%), where always saying “no selectivity” gets 25."], "members": [{"member": "amorphous Si₃N₄ with 4.3 NH₂ and 4.3 NH per nm²", "r²SCAN+rVV10": -0.76, "rev-vdW-DF2": -0.63, "optB88-vdW": -0.91, "HSE06-D3(BJ)": -0.82, "ωB97M-V": -0.84}, {"member": "bare C54-TiSi₂(001)", "r²SCAN+rVV10": -0.66, "rev-vdW-DF2": -0.58, "optB88-vdW": -0.9}, {"member": "bare Co(0001)", "r²SCAN+rVV10": -0.37, "rev-vdW-DF2": -0.32, "optB88-vdW": -0.5}, {"member": "bare Mo(110)", "r²SCAN+rVV10": -0.49, "rev-vdW-DF2": -0.38, "optB88-vdW": -0.58}, {"member": "bare Pt(111)", "r²SCAN+rVV10": -0.4, "rev-vdW-DF2": -0.34, "optB88-vdW": -0.53}, {"member": "bare Ru(0001)", "r²SCAN+rVV10": -0.61, "rev-vdW-DF2": -0.52, "optB88-vdW": -0.73}, {"member": "bare TiN(100)", "r²SCAN+rVV10": -0.51, "rev-vdW-DF2": -0.39, "optB88-vdW": -0.65}, {"member": "hydroxylated monoclinic ZrO₂(-111), with 4.5 bridging OH per nm²", "r²SCAN+rVV10": -0.59, "rev-vdW-DF2": -0.47, "optB88-vdW": -0.75, "HSE06-D3(BJ)": -0.62, "ωB97M-V": -0.67}]}, {"quantity": "the energy of the fastest reaction's top on the full layer, from the reactants, in eV", "methods_and_checks": ["Plane-wave PAW DFT on slabs in the DFT code. Learned potentials proposed the structures, r²SCAN+rVV10 converged them, and any other method is a single point on those. Energies have no zero-point terms. Each member has the fastest of its searched reactions, by transition-state theory at 250 °C and 10 Pa, so the sort can change along the series. A product can fall back until its by-product leaves, or until a further step uses it up, which is assumed to take a second. An H atom that splits off an arriving molecule on a metal is assumed not to return. The layer is one packing in a small periodic cell, on an ideal slab, and a missing molecule repeats in every cell. A real layer has a range of gaps, and boundaries and dirt, and can spread aside to make room. A co-reactant can also change it, as by hydrolysing a silane's remaining ligands. So these numbers don't say whether a real film grows. No barrier in a layer has been checked against a measurement. Forty cases on layers were searched again, from another seed and with twice the effort. In r²SCAN+rVV10, 76 bound states moved by 0.06 eV on average (5% of the binding), and three were lower by 0.2 to 0.9 eV. 126 reactions' tops moved by 0.15 eV (13% of their mean distance from the gas's level): 12 were lower by 0.2 to 1.3 eV, and 14 higher by 0.2 to 1.0. So the fastest rate at 250 °C moved over a hundredfold on 17 of 75 faces. Both searches share their potentials and their rules for sites, and can miss the same path. These are calculated steps on ideal slabs, and no forecast of whether or where a film grows, even where the methods agree. A rule that we built on such steps called 22 of 50 published cases of selective deposition rightly (44%), where always saying “no selectivity” gets 25."], "members": [{"member": "amorphous Si₃N₄ with 4.3 NH₂ and 4.3 NH per nm²", "note": "Ru(tmm)(CO)₃ → Ru(tmm)(CO)₂* + CO.", "rev-vdW-DF2": 1.01, "optB88-vdW": 0.69, "HSE06-D3(BJ)": 0.91, "ωB97M-V": 0.84}, {"member": "bare C54-TiSi₂(001)", "note": "[C₄H₇O]* + Ru(tmm)(CO)₃ → [C₄H₇O]Ru(tmm)(CO)₂* + CO, where the inhibitor's group is in square brackets. Its top is a constrained structure, and no saddle.", "r²SCAN+rVV10": 1.67, "rev-vdW-DF2": 1.79, "optB88-vdW": 1.56}, {"member": "bare Co(0001)", "note": "Ru(tmm)(CO)₃ → C₇H₅O₃Ru* + H*, by C–H scission. Its top is a constrained structure, and no saddle. Somewhere on its path inhibitors have moved across the face, with no barrier calculated for that.", "r²SCAN+rVV10": 4.89, "rev-vdW-DF2": 4.54, "optB88-vdW": 4.35}, {"member": "bare Mo(110)", "note": "Ru(tmm)(CO)₃ → C₇H₅O₃Ru* + H*, by C–H scission. Somewhere on its path inhibitors have moved across the face, with no barrier calculated for that.", "r²SCAN+rVV10": 2.92, "rev-vdW-DF2": 3.18, "optB88-vdW": 2.97}, {"member": "bare Pt(111)", "note": "Ru(tmm)(CO)₃ → C₇H₅O₃Ru* + H*, by C–H scission. Somewhere on its path inhibitors have moved across the face, with no barrier calculated for that.", "r²SCAN+rVV10": 2.65, "rev-vdW-DF2": 3.13, "optB88-vdW": 3.0}, {"member": "bare Ru(0001)", "note": "Ru(tmm)(CO)₃ → C₇H₅O₃Ru* + H*, by C–H scission. Somewhere on its path inhibitors have moved across the face, with no barrier calculated for that.", "r²SCAN+rVV10": 0.52, "rev-vdW-DF2": 0.67, "optB88-vdW": 0.39}, {"member": "bare TiN(100)", "note": "Ru(tmm)(CO)₃ → Ru(tmm)(CO)₂* + CO*. Its top is a constrained structure, and no saddle. Somewhere on its path inhibitors have moved across the face, with no barrier calculated for that.", "rev-vdW-DF2": 2.27, "optB88-vdW": 1.8}, {"member": "hydroxylated monoclinic ZrO₂(-111), with 4.5 bridging OH per nm²", "note": "[C₄H₉O]* + Ru(tmm)(CO)₃ → [C₄H₉O]Ru(tmm)(CO)₂* + CO, where the inhibitor's group is in square brackets.", "r²SCAN+rVV10": 1.5, "rev-vdW-DF2": 1.73, "optB88-vdW": 1.31, "HSE06-D3(BJ)": 1.57, "ωB97M-V": 1.16}]}, {"quantity": "the whole precursor's adsorption energy on the layer with one molecule missing, in eV", "methods_and_checks": ["Plane-wave PAW DFT on slabs in the DFT code. Learned potentials proposed the structures, r²SCAN+rVV10 converged them, and any other method is a single point on those. Energies have no zero-point terms. Each member has the fastest of its searched reactions, by transition-state theory at 250 °C and 10 Pa, so the sort can change along the series. A product can fall back until its by-product leaves, or until a further step uses it up, which is assumed to take a second. An H atom that splits off an arriving molecule on a metal is assumed not to return. The layer is one packing in a small periodic cell, on an ideal slab, and a missing molecule repeats in every cell. A real layer has a range of gaps, and boundaries and dirt, and can spread aside to make room. A co-reactant can also change it, as by hydrolysing a silane's remaining ligands. So these numbers don't say whether a real film grows. No barrier in a layer has been checked against a measurement. Forty cases on layers were searched again, from another seed and with twice the effort. In r²SCAN+rVV10, 76 bound states moved by 0.06 eV on average (5% of the binding), and three were lower by 0.2 to 0.9 eV. 126 reactions' tops moved by 0.15 eV (13% of their mean distance from the gas's level): 12 were lower by 0.2 to 1.3 eV, and 14 higher by 0.2 to 1.0. So the fastest rate at 250 °C moved over a hundredfold on 17 of 75 faces. Both searches share their potentials and their rules for sites, and can miss the same path. These are calculated steps on ideal slabs, and no forecast of whether or where a film grows, even where the methods agree. A rule that we built on such steps called 22 of 50 published cases of selective deposition rightly (44%), where always saying “no selectivity” gets 25."], "members": [{"member": "bare C54-TiSi₂(001)", "r²SCAN+rVV10": -0.68, "rev-vdW-DF2": -0.59}, {"member": "bare Co(0001)", "r²SCAN+rVV10": -0.54, "rev-vdW-DF2": -0.46, "optB88-vdW": -0.7}, {"member": "bare Mo(110)", "r²SCAN+rVV10": -0.38, "rev-vdW-DF2": -0.29, "optB88-vdW": -0.48}, {"member": "bare Pt(111)", "r²SCAN+rVV10": -0.52, "rev-vdW-DF2": -0.38, "optB88-vdW": -0.65}, {"member": "bare Ru(0001)", "r²SCAN+rVV10": -0.65, "rev-vdW-DF2": -0.35, "optB88-vdW": -0.63}, {"member": "bare TiN(100)", "r²SCAN+rVV10": -0.58, "rev-vdW-DF2": -0.32, "optB88-vdW": -0.64}, {"member": "hydroxylated monoclinic ZrO₂(-111), with 4.5 bridging OH per nm²", "r²SCAN+rVV10": -0.98, "rev-vdW-DF2": -0.78, "optB88-vdW": -1.12, "HSE06-D3(BJ)": -1.04, "ωB97M-V": -1.07}]}, {"quantity": "the energy of the fastest reaction's top on the layer with one molecule missing, from the reactants, in eV", "methods_and_checks": ["Plane-wave PAW DFT on slabs in the DFT code. Learned potentials proposed the structures, r²SCAN+rVV10 converged them, and any other method is a single point on those. Energies have no zero-point terms. Each member has the fastest of its searched reactions, by transition-state theory at 250 °C and 10 Pa, so the sort can change along the series. A product can fall back until its by-product leaves, or until a further step uses it up, which is assumed to take a second. An H atom that splits off an arriving molecule on a metal is assumed not to return. The layer is one packing in a small periodic cell, on an ideal slab, and a missing molecule repeats in every cell. A real layer has a range of gaps, and boundaries and dirt, and can spread aside to make room. A co-reactant can also change it, as by hydrolysing a silane's remaining ligands. So these numbers don't say whether a real film grows. No barrier in a layer has been checked against a measurement. Forty cases on layers were searched again, from another seed and with twice the effort. In r²SCAN+rVV10, 76 bound states moved by 0.06 eV on average (5% of the binding), and three were lower by 0.2 to 0.9 eV. 126 reactions' tops moved by 0.15 eV (13% of their mean distance from the gas's level): 12 were lower by 0.2 to 1.3 eV, and 14 higher by 0.2 to 1.0. So the fastest rate at 250 °C moved over a hundredfold on 17 of 75 faces. Both searches share their potentials and their rules for sites, and can miss the same path. These are calculated steps on ideal slabs, and no forecast of whether or where a film grows, even where the methods agree. A rule that we built on such steps called 22 of 50 published cases of selective deposition rightly (44%), where always saying “no selectivity” gets 25."], "members": [{"member": "bare C54-TiSi₂(001)", "note": "[C₄H₇O]* + Ru(tmm)(CO)₃ → [C₄H₇O]Ru(tmm)(CO)₂* + CO, where the inhibitor's group is in square brackets.", "r²SCAN+rVV10": 0.86, "rev-vdW-DF2": 1.05, "optB88-vdW": 0.73}, {"member": "bare Co(0001)", "note": "Ru(tmm)(CO)₃ → C₇H₅O₃Ru* + H*, by C–H scission. Somewhere on its path inhibitors have moved across the face, with no barrier calculated for that.", "r²SCAN+rVV10": 1.41, "rev-vdW-DF2": 1.79, "optB88-vdW": 1.67}, {"member": "bare Mo(110)", "note": "Ru(tmm)(CO)₃ → C₇H₅O₃Ru* + H*, by C–H scission. Somewhere on its path inhibitors have moved across the face, with no barrier calculated for that.", "r²SCAN+rVV10": 1.8, "rev-vdW-DF2": 1.98, "optB88-vdW": 1.69}, {"member": "bare Pt(111)", "note": "Ru(tmm)(CO)₃ → C₇H₅O₃Ru* + H*, by C–H scission.", "r²SCAN+rVV10": 1.34, "rev-vdW-DF2": 1.87, "optB88-vdW": 1.68}, {"member": "bare Ru(0001)", "note": "[C₄H₇O]* + Ru(tmm)(CO)₃ → [C₄H₇O]Ru(tmm)(CO)₂* + CO, where the inhibitor's group is in square brackets. Its top is a constrained structure, and no saddle.", "r²SCAN+rVV10": -0.85, "rev-vdW-DF2": -0.33, "optB88-vdW": -0.45}, {"member": "bare TiN(100)", "note": "[C₄H₇O]* + Ru(tmm)(CO)₃ → [C₄H₇O]Ru(tmm)(CO)₂* + CO, where the inhibitor's group is in square brackets. Its top is a constrained structure, and no saddle.", "r²SCAN+rVV10": 1.76, "rev-vdW-DF2": 2.11, "optB88-vdW": 1.61}, {"member": "hydroxylated monoclinic ZrO₂(-111), with 4.5 bridging OH per nm²", "note": "Ru(tmm)(CO)₃ → Ru(tmm)(CO)₂* + CO.", "rev-vdW-DF2": 1.08, "optB88-vdW": 0.68, "ωB97M-V": 0.81}]}]}